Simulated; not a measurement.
{"series": "On bare bixbyite Y₂O₃(111), one Y atom takes 3 Cl and then one NH₃ after another", "what_changes": "their number", "about": "These values are gathered from the members' own records, and the series may have further members that aren't given here. A pair of members is compared in the methods that have both. The methods disagree on it if two put it in opposite orders, each by more than any stated margin, and it's otherwise too close to tell if one is within that margin. Signs are counted likewise. A percentage is null where the mean size is within the margin. Agreement between methods doesn't show that they're right.", "quantities": [{"quantity": "the energy to take up the last ligand, in eV", "methods_and_checks": ["A model of a step in thermal atomic layer etching. Materials and reagents are varied systematically, so this pair needn't be a known or workable etch. Each value is the energy of its equation's right side less the left, so a large positive one is a very unfavourable step. What isn't in square brackets is a gas. Each gas is the one written molecule, though some would condense or form dimers, as those of Al and Ga do strongly. Plane-wave PAW DFT, with no zero-point terms. Learned potentials proposed the structures, r²SCAN+rVV10 converged them, and any other method is a single point on those. RPBE has no dispersion term, so can put a state that dispersion binds, as it does a large adsorbed molecule, far too high. This sort of step hasn't been checked against measurements on surfaces. With two or more ligands on the atom, one search alone can miss a far lower form. "], "members": [{"member": "1", "note": "[Y with 3 Cl, 3 H] + NH₃ → [Y with 3 Cl and 1 NH₃, 3 H]. With 3 Cl, 3 of the surface's own O have changed site. That state's energy includes this, on which the methods can differ much. With 3 Cl and 1 NH₃, 1 Cl lies under the surface, and no way there was calculated. So that state's energy isn't that of binding on top. With 3 Cl and 1 NH₃, 2 of the surface's own O have changed site. That state's energy includes this, on which the methods can differ much. By a learned potential, the surface with 3 Cl and 1 NH₃ on its Y atom and 3 H on its O atoms is metastable by about 1.3 eV.", "r²SCAN+rVV10": -0.32, "HSE06-D3(BJ)": -0.27, "rev-vdW-DF2": -0.35, "RPBE": -0.25, "ωB97M-V": -0.45}, {"member": "2", "note": "[Y with 3 Cl and 1 NH₃, 3 H] + NH₃ → [Y with 3 Cl and 2 NH₃, 3 H]. With 3 Cl and 1 NH₃, 1 Cl lies under the surface, and no way there was calculated. So that state's energy isn't that of binding on top. With 3 Cl and 1 NH₃, 2 of the surface's own O have changed site. That state's energy includes this, on which the methods can differ much. With 3 Cl and 2 NH₃, 1 Cl lies under the surface, and no way there was calculated. So that state's energy isn't that of binding on top. With 3 Cl and 2 NH₃, 2 of the surface's own O have changed site. That state's energy includes this, on which the methods can differ much. By a learned potential, the surface with 3 Cl and 2 NH₃ on its Y atom and 3 H on its O atoms is metastable by about 1.9 eV.", "r²SCAN+rVV10": -0.45, "HSE06-D3(BJ)": -0.41, "rev-vdW-DF2": -0.38, "RPBE": 0.04, "ωB97M-V": -0.45}], "agreement": {"margin": 0.03, "all methods but RPBE": {"on_each_member's_sign": {"agree": 2, "disagree": 0}, "on_each_pair's_order": {"agree": 0, "disagree": 0, "too_close_to_tell": 1}}, "all methods": {"on_each_member's_sign": {"agree": 1, "disagree": 1}, "on_each_pair's_order": {"agree": 0, "disagree": 1}}, "HSE06-D3(BJ) against r²SCAN+rVV10": {"on_each_member's_sign": {"agree": 2, "disagree": 0}, "on_each_pair's_order": {"agree": 1, "disagree": 0}, "mean_difference": 0.045, "mean_absolute_difference_as_percent_of_the_mean_size": 11.7, "mean_absolute_difference_in_changes_between_members_as_percent_of_their_mean_size": 7.7}, "rev-vdW-DF2 against r²SCAN+rVV10": {"on_each_member's_sign": {"agree": 2, "disagree": 0}, "on_each_pair's_order": {"agree": 0, "disagree": 0, "too_close_to_tell": 1}, "mean_difference": 0.02, "mean_absolute_difference_as_percent_of_the_mean_size": 13.0, "mean_absolute_difference_in_changes_between_members_as_percent_of_their_mean_size": 76.9}, "ωB97M-V against r²SCAN+rVV10": {"on_each_member's_sign": {"agree": 2, "disagree": 0}, "on_each_pair's_order": {"agree": 0, "disagree": 0, "too_close_to_tell": 1}, "mean_difference": -0.065, "mean_absolute_difference_as_percent_of_the_mean_size": 16.9, "mean_absolute_difference_in_changes_between_members_as_percent_of_their_mean_size": 100.0}, "RPBE against r²SCAN+rVV10": {"on_each_member's_sign": {"agree": 1, "disagree": 1}, "on_each_pair's_order": {"agree": 0, "disagree": 1}, "mean_difference": 0.28, "mean_absolute_difference_as_percent_of_the_mean_size": 72.7, "mean_absolute_difference_in_changes_between_members_as_percent_of_their_mean_size": 323.1}}}, {"quantity": "the energy for the atom to leave with its ligands, in eV", "methods_and_checks": ["A model of a step in thermal atomic layer etching. Materials and reagents are varied systematically, so this pair needn't be a known or workable etch. Each value is the energy of its equation's right side less the left, so a large positive one is a very unfavourable step. What isn't in square brackets is a gas. Each gas is the one written molecule, though some would condense or form dimers, as those of Al and Ga do strongly. Plane-wave PAW DFT, with no zero-point terms. Learned potentials proposed the structures, r²SCAN+rVV10 converged them, and any other method is a single point on those. RPBE has no dispersion term, so can put a state that dispersion binds, as it does a large adsorbed molecule, far too high. This sort of step hasn't been checked against measurements on surfaces. With two or more ligands on the atom, one search alone can miss a far lower form. "], "members": [{"member": "1", "note": "[Y with 3 Cl and 1 NH₃, 3 H] → [vacancy, 3 H] + YCl₃(NH₃). With 3 Cl and 1 NH₃, 1 Cl lies under the surface, and no way there was calculated. So that state's energy isn't that of binding on top. With 3 Cl and 1 NH₃, 2 of the surface's own O have changed site. That state's energy includes this, on which the methods can differ much. By a learned potential, the surface with 3 Cl and 1 NH₃ on its Y atom and 3 H on its O atoms is metastable by about 1.3 eV.", "r²SCAN+rVV10": 6.62, "HSE06-D3(BJ)": 6.71, "rev-vdW-DF2": 5.96, "RPBE": 3.92, "ωB97M-V": 7.02}, {"member": "2", "note": "[Y with 3 Cl and 2 NH₃, 3 H] → [vacancy, 3 H] + YCl₃(NH₃)₂. With 3 Cl and 2 NH₃, 1 Cl lies under the surface, and no way there was calculated. So that state's energy isn't that of binding on top. With 3 Cl and 2 NH₃, 2 of the surface's own O have changed site. That state's energy includes this, on which the methods can differ much. By a learned potential, the surface with 3 Cl and 2 NH₃ on its Y atom and 3 H on its O atoms is metastable by about 1.9 eV.", "r²SCAN+rVV10": 5.84, "HSE06-D3(BJ)": 5.91, "rev-vdW-DF2": 5.2, "RPBE": 2.98, "ωB97M-V": 6.22}], "agreement": {"margin": 0.03, "all methods but RPBE": {"on_each_member's_sign": {"agree": 2, "disagree": 0}, "on_each_pair's_order": {"agree": 1, "disagree": 0}}, "all methods": {"on_each_member's_sign": {"agree": 2, "disagree": 0}, "on_each_pair's_order": {"agree": 1, "disagree": 0}}, "HSE06-D3(BJ) against r²SCAN+rVV10": {"on_each_member's_sign": {"agree": 2, "disagree": 0}, "on_each_pair's_order": {"agree": 1, "disagree": 0}, "mean_difference": 0.08, "mean_absolute_difference_as_percent_of_the_mean_size": 1.3, "mean_absolute_difference_in_changes_between_members_as_percent_of_their_mean_size": 2.6}, "rev-vdW-DF2 against r²SCAN+rVV10": {"on_each_member's_sign": {"agree": 2, "disagree": 0}, "on_each_pair's_order": {"agree": 1, "disagree": 0}, "mean_difference": -0.65, "mean_absolute_difference_as_percent_of_the_mean_size": 10.4, "mean_absolute_difference_in_changes_between_members_as_percent_of_their_mean_size": 2.6}, "ωB97M-V against r²SCAN+rVV10": {"on_each_member's_sign": {"agree": 2, "disagree": 0}, "on_each_pair's_order": {"agree": 1, "disagree": 0}, "mean_difference": 0.39, "mean_absolute_difference_as_percent_of_the_mean_size": 6.3, "mean_absolute_difference_in_changes_between_members_as_percent_of_their_mean_size": 2.6}, "RPBE against r²SCAN+rVV10": {"on_each_member's_sign": {"agree": 2, "disagree": 0}, "on_each_pair's_order": {"agree": 1, "disagree": 0}, "mean_difference": -2.78, "mean_absolute_difference_as_percent_of_the_mean_size": 44.6, "mean_absolute_difference_in_changes_between_members_as_percent_of_their_mean_size": 20.5}}}, {"quantity": "the energy of the whole removal from this site, in eV", "methods_and_checks": ["A model of a step in thermal atomic layer etching. Materials and reagents are varied systematically, so this pair needn't be a known or workable etch. Each value is the energy of its equation's right side less the left, so a large positive one is a very unfavourable step. What isn't in square brackets is a gas. Each gas is the one written molecule, though some would condense or form dimers, as those of Al and Ga do strongly. Plane-wave PAW DFT, with no zero-point terms. Learned potentials proposed the structures, r²SCAN+rVV10 converged them, and any other method is a single point on those. RPBE has no dispersion term, so can put a state that dispersion binds, as it does a large adsorbed molecule, far too high. This sort of step hasn't been checked against measurements on surfaces. With two or more ligands on the atom, one search alone can miss a far lower form. "], "members": [{"member": "1", "note": "[surface] + 3 HCl + NH₃ → [vacancy, 3 H] + YCl₃(NH₃).", "r²SCAN+rVV10": -1.73, "HSE06-D3(BJ)": -1.69, "rev-vdW-DF2": -1.54, "RPBE": -1.91, "ωB97M-V": -1.59}, {"member": "2", "note": "[surface] + 3 HCl + 2 NH₃ → [vacancy, 3 H] + YCl₃(NH₃)₂.", "r²SCAN+rVV10": -2.97, "HSE06-D3(BJ)": -2.9, "rev-vdW-DF2": -2.68, "RPBE": -2.82, "ωB97M-V": -2.84}], "agreement": {"margin": 0.03, "all methods but RPBE": {"on_each_member's_sign": {"agree": 2, "disagree": 0}, "on_each_pair's_order": {"agree": 1, "disagree": 0}}, "all methods": {"on_each_member's_sign": {"agree": 2, "disagree": 0}, "on_each_pair's_order": {"agree": 1, "disagree": 0}}, "HSE06-D3(BJ) against r²SCAN+rVV10": {"on_each_member's_sign": {"agree": 2, "disagree": 0}, "on_each_pair's_order": {"agree": 1, "disagree": 0}, "mean_difference": 0.055, "mean_absolute_difference_as_percent_of_the_mean_size": 2.3, "mean_absolute_difference_in_changes_between_members_as_percent_of_their_mean_size": 2.4}, "rev-vdW-DF2 against r²SCAN+rVV10": {"on_each_member's_sign": {"agree": 2, "disagree": 0}, "on_each_pair's_order": {"agree": 1, "disagree": 0}, "mean_difference": 0.24, "mean_absolute_difference_as_percent_of_the_mean_size": 10.2, "mean_absolute_difference_in_changes_between_members_as_percent_of_their_mean_size": 8.1}, "ωB97M-V against r²SCAN+rVV10": {"on_each_member's_sign": {"agree": 2, "disagree": 0}, "on_each_pair's_order": {"agree": 1, "disagree": 0}, "mean_difference": 0.135, "mean_absolute_difference_as_percent_of_the_mean_size": 5.7, "mean_absolute_difference_in_changes_between_members_as_percent_of_their_mean_size": 0.8}, "RPBE against r²SCAN+rVV10": {"on_each_member's_sign": {"agree": 2, "disagree": 0}, "on_each_pair's_order": {"agree": 1, "disagree": 0}, "mean_difference": -0.015, "mean_absolute_difference_as_percent_of_the_mean_size": 7.0, "mean_absolute_difference_in_changes_between_members_as_percent_of_their_mean_size": 26.6}}}, {"quantity": "the energy of the whole removal from the bulk crystal, in eV", "methods_and_checks": ["A model of a step in thermal atomic layer etching. Materials and reagents are varied systematically, so this pair needn't be a known or workable etch. Each value is the energy of its equation's right side less the left, so a large positive one is a very unfavourable step. What isn't in square brackets is a gas. Each gas is the one written molecule, though some would condense or form dimers, as those of Al and Ga do strongly. Plane-wave PAW DFT, with no zero-point terms. Learned potentials proposed the structures, r²SCAN+rVV10 converged them, and any other method is a single point on those. RPBE has no dispersion term, so can put a state that dispersion binds, as it does a large adsorbed molecule, far too high. This sort of step hasn't been checked against measurements on surfaces. With two or more ligands on the atom, one search alone can miss a far lower form. "], "members": [{"member": "1", "note": "[Y's share of the crystal] + 3 HCl + NH₃ → YCl₃(NH₃) + 1.5 H₂O.", "r²SCAN+rVV10": -0.32, "HSE06-D3(BJ)": -0.29, "rev-vdW-DF2": -0.29, "RPBE": -1.03, "ωB97M-V": -0.21}, {"member": "2", "note": "[Y's share of the crystal] + 3 HCl + 2 NH₃ → YCl₃(NH₃)₂ + 1.5 H₂O.", "r²SCAN+rVV10": -1.56, "HSE06-D3(BJ)": -1.5, "rev-vdW-DF2": -1.43, "RPBE": -1.94, "ωB97M-V": -1.46}], "agreement": {"margin": 0.03, "all methods but RPBE": {"on_each_member's_sign": {"agree": 2, "disagree": 0}, "on_each_pair's_order": {"agree": 1, "disagree": 0}}, "all methods": {"on_each_member's_sign": {"agree": 2, "disagree": 0}, "on_each_pair's_order": {"agree": 1, "disagree": 0}}, "HSE06-D3(BJ) against r²SCAN+rVV10": {"on_each_member's_sign": {"agree": 2, "disagree": 0}, "on_each_pair's_order": {"agree": 1, "disagree": 0}, "mean_difference": 0.045, "mean_absolute_difference_as_percent_of_the_mean_size": 4.8, "mean_absolute_difference_in_changes_between_members_as_percent_of_their_mean_size": 2.4}, "rev-vdW-DF2 against r²SCAN+rVV10": {"on_each_member's_sign": {"agree": 2, "disagree": 0}, "on_each_pair's_order": {"agree": 1, "disagree": 0}, "mean_difference": 0.08, "mean_absolute_difference_as_percent_of_the_mean_size": 8.5, "mean_absolute_difference_in_changes_between_members_as_percent_of_their_mean_size": 8.1}, "ωB97M-V against r²SCAN+rVV10": {"on_each_member's_sign": {"agree": 2, "disagree": 0}, "on_each_pair's_order": {"agree": 1, "disagree": 0}, "mean_difference": 0.105, "mean_absolute_difference_as_percent_of_the_mean_size": 11.2, "mean_absolute_difference_in_changes_between_members_as_percent_of_their_mean_size": 0.8}, "RPBE against r²SCAN+rVV10": {"on_each_member's_sign": {"agree": 2, "disagree": 0}, "on_each_pair's_order": {"agree": 1, "disagree": 0}, "mean_difference": -0.545, "mean_absolute_difference_as_percent_of_the_mean_size": 58.0, "mean_absolute_difference_in_changes_between_members_as_percent_of_their_mean_size": 26.6}}}]}